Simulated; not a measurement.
{"formula": "Ag5BiF8", "space_group": "I-4", "property": "Raman spectrum", "method": {"name": "harmonic modes at Γ, from force constants, Born charges and Raman tensors by perturbation theory in r²SCAN, with Placzek's formula for a powder's areas at 532 nm and 300 K, off resonance", "program": "The DFT code, with our own scripts for the modes, their symmetries and their areas", "known_error": "In our tests on 40 insulators, half of 110 measured Raman lines were met within 1.4%, and nine in ten within 7%; the line of largest area was the one that is measured strongest in 8 of 10 crystals (whose spectra we took from memory), and no efficiency was set against a measured one."}, "notes": ["Strongest means of largest area. Widths aren't calculated, and a narrow line may stand taller.", "Only a few kinds of bond are examined in naming a mode's motion, so it may also stretch others.", "Polar modes are given at their transverse frequencies, with only the Raman area that is scattered within about 15 cm⁻¹ of those. Their longitudinal and oblique waves scatter at other frequencies, and are left out of the lines, the total and the shares.", "The vibrations are calculated without spin–orbit coupling, which can shift them with such heavy atoms.", "Stability away from Γ wasn't calculated.", "The remaining notes are on the crystal's structure and ground state.", "r²SCAN puts Cu's and Ag's filled d levels too high, so such a compound's gap is typically 1 to 2 eV too narrow, and can close."], "caution": "Some of these results are doubtful; see the notes after them.", "values": {"lines_allowed_by_symmetry": 29, "strongest_line_cm-1": 68, "strongest_line_percent_of_area": 20, "strongest_line_efficiency_1e-9_per_cm_per_sr": 55, "total_efficiency_1e-9_per_cm_per_sr": 270, "lines": [{"frequency_cm-1": 21, "symmetry": "E", "area_percent_of_strongest": null, "kinetic_energy_and_motion": "Ag 68%, F 30%"}, {"frequency_cm-1": 29, "symmetry": "B", "area_percent_of_strongest": null, "kinetic_energy_and_motion": "Ag 67%, F 32%"}, {"frequency_cm-1": 37, "symmetry": "B", "area_percent_of_strongest": null, "kinetic_energy_and_motion": "Ag 90%"}, {"frequency_cm-1": 45, "symmetry": "A", "area_percent_of_strongest": null, "kinetic_energy_and_motion": "Ag 95%"}, {"frequency_cm-1": 61, "symmetry": "E", "area_percent_of_strongest": 11, "kinetic_energy_and_motion": "Ag 84%"}, {"frequency_cm-1": 68, "symmetry": "A", "area_percent_of_strongest": 100, "kinetic_energy_and_motion": "Ag 84%, F 16%"}, {"frequency_cm-1": 80, "symmetry": "B", "area_percent_of_strongest": 12, "kinetic_energy_and_motion": "Ag 90%"}, {"frequency_cm-1": 88, "symmetry": "E", "area_percent_of_strongest": 5, "kinetic_energy_and_motion": "Ag 67%, F 25%"}, {"frequency_cm-1": 91, "symmetry": "A", "area_percent_of_strongest": 28, "kinetic_energy_and_motion": "Ag 84%, F 16%"}, {"frequency_cm-1": 99, "symmetry": "B", "area_percent_of_strongest": 10, "kinetic_energy_and_motion": "F 42%, Ag 31%, Bi 27%"}, {"frequency_cm-1": 108, "symmetry": "E", "area_percent_of_strongest": 5, "kinetic_energy_and_motion": "Ag 52%, Bi 33%, F 15%"}, {"frequency_cm-1": 133, "symmetry": "A", "area_percent_of_strongest": 38, "kinetic_energy_and_motion": "F 95%; turns BiF₈ groups"}, {"frequency_cm-1": 140, "symmetry": "B", "area_percent_of_strongest": 8, "kinetic_energy_and_motion": "Ag 43%, Bi 38%, F 19%"}, {"frequency_cm-1": 143, "symmetry": "E", "area_percent_of_strongest": 4, "kinetic_energy_and_motion": "F 65%, Ag 26%"}, {"frequency_cm-1": 156, "symmetry": "A", "area_percent_of_strongest": 15, "kinetic_energy_and_motion": "F 86%; bends BiF₈ groups"}, {"frequency_cm-1": 160, "symmetry": "E", "area_percent_of_strongest": 21, "kinetic_energy_and_motion": "F 83%; bends BiF₈ groups"}, {"frequency_cm-1": 175, "symmetry": "B", "area_percent_of_strongest": 1, "kinetic_energy_and_motion": "F 79%, Ag 16%"}, {"frequency_cm-1": 181, "symmetry": "E", "area_percent_of_strongest": 6, "kinetic_energy_and_motion": "F 78%"}, {"frequency_cm-1": 183, "symmetry": "A", "area_percent_of_strongest": 13, "kinetic_energy_and_motion": "F 85%; bends BiF₈ groups"}, {"frequency_cm-1": 202, "symmetry": "B", "area_percent_of_strongest": 12, "kinetic_energy_and_motion": "F 96%; bends BiF₈ groups"}, {"frequency_cm-1": 208, "symmetry": "E", "area_percent_of_strongest": 7, "kinetic_energy_and_motion": "F 85%"}, {"frequency_cm-1": 223, "symmetry": "B", "area_percent_of_strongest": "<1", "kinetic_energy_and_motion": "F 99%; bends BiF₈ groups"}, {"frequency_cm-1": 242, "symmetry": "B", "area_percent_of_strongest": 11, "kinetic_energy_and_motion": "F 99%; bends BiF₈ groups"}, {"frequency_cm-1": 245, "symmetry": "A", "area_percent_of_strongest": 97, "kinetic_energy_and_motion": "F 98%; stretches Bi–F antisymmetrically"}, {"frequency_cm-1": 251, "symmetry": "E", "area_percent_of_strongest": "<1", "kinetic_energy_and_motion": "F 93%; bends BiF₈ groups"}, {"frequency_cm-1": 285, "symmetry": "E", "area_percent_of_strongest": 29, "kinetic_energy_and_motion": "F 99%; stretches Bi–F antisymmetrically"}, {"frequency_cm-1": 295, "symmetry": "B", "area_percent_of_strongest": 3, "kinetic_energy_and_motion": "F 100%; stretches Bi–F antisymmetrically"}, {"frequency_cm-1": 315, "symmetry": "A", "area_percent_of_strongest": 47, "kinetic_energy_and_motion": "F 100%; bends BiF₈ groups"}, {"frequency_cm-1": 387, "symmetry": "A", "area_percent_of_strongest": 7, "kinetic_energy_and_motion": "F 100%; stretches Bi–F symmetrically"}], "optical_modes_by_where_symmetry_allows_them": {"Raman": "9A", "Raman and infrared": "10B + 10E"}, "mean_electronic_permittivity": 3.83}, "structure": {"cell": {"a": 7.301, "c": 7.365}, "sites": [["Ag", "2a", 0, 0, 0], ["Ag", "8g", 0.0927, 0.2504, 0.6635], ["Bi", "2c", 0, 0.5, 0.25], ["F", "8g", 0.0478, 0.3214, 0.9834], ["F", "8g", 0.0706, 0.2009, 0.3345]], "relaxed_in": "r²SCAN", "starting_structure": "a guess, made by putting other elements into another crystal's structure, and relaxing or resizing it with learned potentials"}, "ground_state": {"method": "r²SCAN", "program": "dft", "energy_above_hull_meV_per_atom": 1, "magnetic_order": "none"}, "notes_on_the_results": {"notes": ["Its lines under 50 cm⁻¹ aren't counted among the strongest, in the shares or in the efficiencies. They lie close to the laser's own line, and their areas go nearly as the inverse square of an unsure frequency. As calculated, and in percent of the strongest line above 50 cm⁻¹, those areas are 50 at 21, 24 at 29, 22 at 37 and 58 at 45 cm⁻¹.", "The line at 245 cm⁻¹ is 97% as strong as the strongest, so a small error could make them change places.", "For the three strongest lines above 50 cm⁻¹, the sites with at least 15% of the kinetic energy are: Ag2 (84%) in the A line at 68 cm⁻¹; F1 (69%) and F2 (29%) in the A line at 245 cm⁻¹; F1 (70%) and F2 (30%) in the A line at 315 cm⁻¹. An element's sites are numbered in the structure's order.", "With a least direct gap of only 2.22 eV in r²SCAN, the Raman strengths are rough, and in our test a gap of 1.2 eV gave ZnO the wrong strongest line. They grow fast as a gap narrows, so any error in the gap shows in them, and a laser of 2.33 eV that is near the real gap, or above it, gives other strengths, by resonance."]}, "run_times": {"this_property": ["r²SCAN DFPT Γ-point phonons, permittivity and Born charges with their ground state (14 atoms, 72 k-points, further k-points of its own for the field's response): 75 s on 16 vCPUs (Intel Xeon).", "r²SCAN DFPT Raman tensors and χ⁽²⁾ with their ground state (14 atoms, 4×4×4 k-mesh, further k-points of its own for the field's response): 2.3 min on 16 vCPUs (Intel Xeon).", "Together these used 57 vCPU-minutes."]}}